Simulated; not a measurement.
{"series": "The cleavage of diamond-cubic Si, with Ni between sites, 1 in 4 cells", "what_changes": "the plane", "about": "These values are gathered from the members' own records, and the series may have further members that aren't given here. A pair of members is compared in the methods that have both. The methods disagree on it if two put it in opposite orders, each by more than any stated margin, and it's otherwise too close to tell if one is within that margin. Signs are counted likewise. A percentage is null where the mean size is within the margin. Agreement between methods doesn't show that they're right.", "quantities": [{"quantity": "the change in the relaxed work of separation, in eV for each guest", "methods_and_checks": ["The work of separation is the energy to part the crystal at a cut, per unit area, and so is the sum of the two new faces' energies. The rigid one moves the two sides apart with no atom relaxed, and the traction is its slope with the opening. The relaxed work's change for each guest is the guest's energy on the new face less that in the crystal, which is the segregation energy in Rice and Wang's theory of embrittlement. A negative one weakens the crystal. The number of guests is fixed, as in a fast fracture, and every cell is neutral. r²SCAN relaxed a member in VASP 6.6.1 (a patched build), and any other functional is a single point on its structures, strained to its own lattice but for HSE06 and r²SCAN+rVV10. Values of this sort haven't been checked against measurements."], "members": [{"member": "(1 1 1)", "note": "From either of two starts, a single point for PBEsol's value kept under half the moments of the state that it repeats, so it may be another magnetic state's. The clean slab's relaxation reaches its held middle, whose bonds changed by up to 4.2% and whose forces reach 0.6 eV/Å. So a thicker slab may give a lower work. The rigid cut was tried with the guest on either half, and that of the lower work is given. ", "r2SCAN": -1.17, "PBEsol": -1.14, "r2SCAN+rVV10": -1.15, "HSE06": -1.06}, {"member": "(1 1 0)", "note": "A trial of moments didn't converge, so a lower magnetic state may have been missed. From either of two starts, a single point for PBEsol's value kept under half the moments of the state that it repeats, so it may be another magnetic state's. Even in the plane's own cell, the clean faces are a reconstruction that the search found, and which may need heat to form. Relaxed as they were cut, their work without spin is 0.48 J/m², or 14%, higher. ", "r2SCAN": -1.46, "PBEsol": -1.49, "r2SCAN+rVV10": -1.4, "HSE06": -1.32}], "agreement": {"margin": 0.03, "all methods": {"on_each_member's_sign": {"agree": 2, "disagree": 0}, "on_each_pair's_order": {"agree": 1, "disagree": 0}}, "PBEsol against r2SCAN": {"on_each_member's_sign": {"agree": 2, "disagree": 0}, "on_each_pair's_order": {"agree": 1, "disagree": 0}, "mean_difference": 0.0, "mean_absolute_difference_as_percent_of_the_mean_size": 2.3, "mean_absolute_difference_in_changes_between_members_as_percent_of_their_mean_size": 20.7}, "r2SCAN+rVV10 against r2SCAN": {"on_each_member's_sign": {"agree": 2, "disagree": 0}, "on_each_pair's_order": {"agree": 1, "disagree": 0}, "mean_difference": 0.04, "mean_absolute_difference_as_percent_of_the_mean_size": 3.0, "mean_absolute_difference_in_changes_between_members_as_percent_of_their_mean_size": 13.8}, "HSE06 against r2SCAN": {"on_each_member's_sign": {"agree": 2, "disagree": 0}, "on_each_pair's_order": {"agree": 1, "disagree": 0}, "mean_difference": 0.125, "mean_absolute_difference_as_percent_of_the_mean_size": 9.5, "mean_absolute_difference_in_changes_between_members_as_percent_of_their_mean_size": 10.3}}}, {"quantity": "the change in the peak of the rigid traction, in per cent", "methods_and_checks": ["The work of separation is the energy to part the crystal at a cut, per unit area, and so is the sum of the two new faces' energies. The rigid one moves the two sides apart with no atom relaxed, and the traction is its slope with the opening. The relaxed work's change for each guest is the guest's energy on the new face less that in the crystal, which is the segregation energy in Rice and Wang's theory of embrittlement. A negative one weakens the crystal. The number of guests is fixed, as in a fast fracture, and every cell is neutral. r²SCAN relaxed a member in VASP 6.6.1 (a patched build), and any other functional is a single point on its structures, strained to its own lattice but for HSE06 and r²SCAN+rVV10. Values of this sort haven't been checked against measurements."], "members": [{"member": "(1 1 1)", "note": "From either of two starts, a single point for PBEsol's value kept under half the moments of the state that it repeats, so it may be another magnetic state's. The clean slab's relaxation reaches its held middle, whose bonds changed by up to 4.2% and whose forces reach 0.6 eV/Å. So a thicker slab may give a lower work. The rigid cut was tried with the guest on either half, and that of the lower work is given. ", "r2SCAN": -5.2, "PBEsol": -2.8, "r2SCAN+rVV10": -4.8}, {"member": "(1 1 0)", "note": "A trial of moments didn't converge, so a lower magnetic state may have been missed. From either of two starts, a single point for PBEsol's value kept under half the moments of the state that it repeats, so it may be another magnetic state's. Even in the plane's own cell, the clean faces are a reconstruction that the search found, and which may need heat to form. Relaxed as they were cut, their work without spin is 0.48 J/m², or 14%, higher. ", "r2SCAN": -3.8, "PBEsol": -2.9, "r2SCAN+rVV10": -3.6}], "agreement": {"margin": 1.0, "all methods": {"on_each_member's_sign": {"agree": 2, "disagree": 0}, "on_each_pair's_order": {"agree": 0, "disagree": 0, "too_close_to_tell": 1}}, "PBEsol against r2SCAN": {"on_each_member's_sign": {"agree": 2, "disagree": 0}, "on_each_pair's_order": {"agree": 0, "disagree": 0, "too_close_to_tell": 1}, "mean_difference": 1.65, "mean_absolute_difference_as_percent_of_the_mean_size": 36.7, "mean_absolute_difference_in_changes_between_members_as_percent_of_their_mean_size": 107.1}, "r2SCAN+rVV10 against r2SCAN": {"on_each_member's_sign": {"agree": 2, "disagree": 0}, "on_each_pair's_order": {"agree": 1, "disagree": 0}, "mean_difference": 0.3, "mean_absolute_difference_as_percent_of_the_mean_size": 6.7, "mean_absolute_difference_in_changes_between_members_as_percent_of_their_mean_size": 14.3}}}]}